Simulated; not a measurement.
{"material": "amorphous As₃₈Si₁₁Se₅₁", "family": "chalcogenide glasses", "design": {"Ge": 0, "As": 38, "Sb": 0, "Si": 11, "Ga": 0, "chalcogens": {"Se": 100}}, "nominal_atomic_percent": {"As": 38, "Si": 11, "Se": 51.0}, "method": "One small cell of this glass, which a learned potential quenched from the melt. r²SCAN-D3 in the DFT code relaxed the atoms without spin, in a cell whose volume the potential had set, and HSE06 was run on the result. A gap lies between a cell's highest filled and lowest empty levels at Γ. The gap without tail states leaves about four orbitals per hundred atoms out of each band. The formation energy is from the elements' crystals, with no correction. The quench is many orders of magnitude faster than any real melt's, and the glass has no hydrogen or pores, so a deposited film may be denser or lighter. This composition may crystallise or unmix when it is really melted. In tests r²SCAN-D3 lowered the potential's resting cells by 20 to 75 meV/atom, so the potential's structures are approximate.", "check_against_measurements": "None of these values has been checked against measurements.", "atoms_in_the_cell": {"As": 30, "Se": 40, "Si": 9}, "shows_crystalline_order": false, "formation_energy_ev_per_atom": -0.119, "r2scan_gap_ev": 0.844, "r2scan_gap_without_tail_states_ev": 1.668, "hse06_gap_ev": 1.198, "hse06_gap_without_tail_states_ev": 2.138, "relaxation": {"converged": true, "steps": 9, "energy_change_ev": -1.588, "largest_force_left_ev_per_angstrom": 0.063}, "structure_from_the_learned_potential": {"cubic_cell_side_angstrom": 13.448, "positions_angstrom": {"As": [[2.906, 6.468, 11.713], [2.814, 2.0, 11.153], [0.386, 10.344, 7.437], [10.88, 4.632, 11.655], [2.767, 4.793, 3.738], [8.497, 0.752, 12.237], [4.402, 8.007, 2.445], [6.085, 6.065, 0.116], [0.733, 5.648, 6.408], [3.942, 4.79, 13.225], [1.065, 6.563, 4.113], [9.238, 1.498, 6.809], [9.361, 4.08, 1.064], [1.939, 7.823, 0.136], [4.678, 1.701, 4.701], [0.543, 8.21, 8.743], [12.326, 11.058, 9.288], [7.753, 2.745, 5.223], [0.555, 9.372, 12.172], [12.087, 9.736, 5.806], [2.004, 3.753, 9.556], [9.921, 6.206, 13.336], [12.735, 4.94, 3.436], [11.462, 2.617, 6.138], [10.976, 12.013, 5.941], [11.983, 7.0, 1.054], [4.872, 3.405, 11.366], [3.928, 9.266, 0.271], [8.68, 3.476, 12.159], [6.223, 10.859, 8.603]], "Se": [[1.314, 11.478, 13.122], [8.972, 0.513, 1.137], [7.272, 13.022, 9.06], [13.051, 13.342, 5.966], [11.29, 2.03, 3.457], [5.754, 2.795, 6.564], [4.508, 11.908, 2.746], [6.096, 0.633, 12.564], [11.832, 11.99, 2.661], [6.849, 0.804, 4.09], [11.028, 11.554, 12.559], [0.044, 13.077, 9.995], [3.452, 13.392, 5.9], [0.946, 5.097, 11.265], [10.482, 6.019, 9.717], [4.221, 4.744, 9.469], [7.201, 5.425, 11.529], [12.591, 1.119, 13.362], [1.42, 0.796, 2.841], [10.454, 4.841, 6.181], [11.081, 6.684, 3.265], [4.563, 9.506, 5.77], [4.694, 5.969, 4.362], [2.13, 3.761, 5.878], [7.933, 9.269, 9.264], [7.505, 7.168, 6.116], [8.659, 2.85, 8.731], [5.029, 10.997, 10.731], [8.113, 10.591, 5.639], [10.492, 12.216, 8.285], [6.705, 8.709, 2.711], [13.228, 4.923, 1.082], [2.288, 7.08, 7.551], [10.847, 8.394, 7.357], [3.807, 0.763, 9.368], [1.56, 10.568, 3.963], [7.358, 4.46, 2.176], [12.331, 2.881, 8.522], [2.041, 9.316, 10.287], [5.435, 8.088, 12.262]], "Si": [[13.022, 12.645, 12.186], [10.49, 4.181, 8.374], [5.529, 13.208, 10.522], [2.644, 12.613, 3.9], [6.637, 8.949, 4.986], [11.058, 13.105, 0.795], [8.627, 8.902, 7.115], [3.756, 9.952, 3.682], [12.781, 0.356, 3.725]]}}, "structure_relaxed_by_dft": {"cubic_cell_side_angstrom": 13.448, "positions_angstrom": {"As": [[2.925, 6.485, 11.863], [2.493, 2.121, 10.994], [0.429, 10.253, 7.489], [10.773, 4.768, 11.669], [2.623, 4.781, 3.567], [8.447, 1.024, 12.118], [4.675, 7.91, 2.46], [5.882, 5.9, 0.378], [0.846, 5.772, 6.399], [3.691, 4.718, 0.009], [1.095, 6.676, 4.057], [9.193, 1.448, 6.761], [9.352, 4.409, 1.273], [1.98, 7.825, 0.262], [4.788, 1.533, 4.397], [0.642, 8.121, 8.796], [12.36, 10.933, 9.322], [7.909, 2.519, 4.881], [0.656, 9.262, 12.169], [12.09, 9.601, 5.907], [1.99, 4.033, 9.429], [9.861, 6.43, 13.286], [12.593, 5.183, 3.575], [11.508, 2.467, 6.267], [11.069, 11.909, 5.902], [12.01, 6.978, 0.944], [4.567, 3.399, 11.528], [4.09, 9.161, 0.191], [8.696, 3.604, 12.461], [6.23, 10.857, 8.738]], "Se": [[1.224, 11.34, 13.242], [9.093, 0.739, 0.967], [7.175, 13.107, 8.952], [13.222, 13.042, 5.704], [11.373, 2.05, 3.512], [5.826, 2.927, 6.074], [4.464, 11.767, 2.621], [6.146, 0.631, 12.582], [11.718, 11.996, 2.46], [6.921, 0.519, 3.911], [10.998, 11.646, 12.337], [0.283, 12.833, 9.936], [3.512, 13.388, 5.769], [0.907, 5.298, 11.231], [10.054, 5.999, 9.763], [4.258, 4.848, 9.599], [7.078, 5.199, 11.779], [12.728, 1.11, 13.198], [1.426, 0.626, 2.665], [10.661, 4.765, 6.17], [10.94, 6.909, 3.12], [4.58, 9.491, 5.815], [4.684, 5.933, 4.072], [2.18, 3.867, 5.793], [7.937, 9.331, 9.528], [7.466, 7.15, 6.419], [8.413, 3.014, 8.426], [5.02, 11.121, 10.812], [8.115, 10.56, 5.939], [10.617, 12.175, 8.208], [6.884, 8.721, 2.936], [13.013, 4.79, 1.215], [2.451, 7.107, 7.588], [10.867, 8.413, 7.627], [3.905, 1.021, 9.337], [1.627, 10.424, 4.045], [7.19, 4.637, 2.166], [12.057, 2.852, 8.914], [2.133, 9.307, 10.252], [5.63, 8.065, 12.349]], "Si": [[13.111, 12.577, 12.091], [10.388, 4.205, 8.376], [5.503, 13.319, 10.471], [2.623, 12.508, 3.84], [6.683, 8.915, 5.206], [11.11, 13.171, 0.591], [8.643, 8.87, 7.399], [3.815, 9.841, 3.71], [12.752, 0.298, 3.576]]}}, "run_times": ["a learned potential's quench at 0.5 K/ps in LAMMPS, 4 melts to a run, 4 runs (400 atoms): 4,892 to 5,128 s each on 4 vCPUs (AMD EPYC, Intel Xeon).", "a learned potential's quench of 6 small cells in LAMMPS (79 atoms): 142 s on 4 vCPUs (AMD EPYC).", "r²SCAN-D3 relaxation, 6 runs (78 to 80 atoms): 109 to 578 s each on 16 vCPUs (AMD EPYC, Intel Xeon).", "r²SCAN-D3 single point, 6 runs (78 to 80 atoms): 7 to 24 s each on 16 vCPUs (AMD EPYC, Intel Xeon).", "HSE06 single point, 6 runs (78 to 80 atoms): 28 to 75 s each on 16 vCPUs (AMD EPYC)."]}